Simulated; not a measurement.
{"material": "Fm-3m MgO(100) on R-3m GeSb₂Te₄(0001)", "family": "junctions of semiconductors and insulators", "design": {"substrate": "GeSb2Te4", "film": "MgO", "fit": 1}, "method": "One abrupt interface between two stoichiometric slabs in vacuum, at 0 K, with the film strained to the substrate. Indices are on the axes of each space group's standard setting. Each crystal was relaxed beforehand in r²SCAN+rVV10 in VASP. The learned potential PET-MAD ranked its faces and endings, and with D3 chose the arrangement, and but for magnetic metals and some other magnets set the film's thinning and inner displacements and each slab's far face, which DFT holds as they are. r²SCAN+rVV10 in our DFT code (PAW, 480 eV, dipole correction) relaxed up to 6 Å on each side of the interface, and the same atoms of each slab alone, for up to three pairs of endings. The values are those of the pair with the highest work of separation less the cost of its two cuts, which is the potential's less what the bare slabs gain in DFT. Band edges are those of the unstrained bulk crystals in HSE06, plus any spin–orbit shift, lined up by the atoms' potentials in each slab's middle, and followed to the interface along any field there. The spin–orbit shifts of GeSb₂Te₄ are HSE06's own, on that build. They're how far the whole zone's edges move, against the mean potential, when the coupling is turned on.", "check_against_measurements": {"summary": "The valence offsets were compared with published measurements on 103 pairs, whatever face was measured, and the conduction offsets on 40, many of them derived from measured gaps. They were 0.91 and 0.93 eV off (root mean square). Half of the valence offsets were within 0.38 eV, but 19 missed by over 1 eV, and the worst by 3.9 eV. Sorted afterwards, those with a face that is said to be made neutral by a partly filled plane, or with a warning of a field, did no better than predicting no change, and those with a gap of over 6 eV were about 1.2 eV off. The work and the dipole are unchecked. About a fifth of the library was added after this comparison: most of its magnets, ordered alloys and semimetals, every crystal of over 24 atoms, and those with Pr, Nd or a noble gas.", "properties": {"valence offset": {"bar": "missed, with a mean error in a change of 0.92 eV, against a bar of 0.35 and 1.76 for predicting no change", "least_change_taken_as_resolved": "0.95 eV"}, "conduction offset": {"bar": "missed, with a mean error in a change of 0.70 eV, against a bar of 0.35 and 1.42 for predicting no change", "least_change_taken_as_resolved": "0.95 eV"}}}, "known_limit": "Our DFT code often warns that a k-mesh, which is shifted off Γ, lacks the crystal's symmetry. For 107 bulk crystals with that warning, the HSE06 gaps were within 0.1 eV of VASP's. Its effect on the slabs is untested.", "warnings": ["GeSb₂Te₄ is a small ordered cell, which stands for a crystal whose mixed atoms are usually disordered. Its gap and band edges may differ from a random one's by a few tenths of an eV.", "Nothing tests how far the two crystals would react in time, or whether this interface could be grown. Other faces, endings or oxygen contents can give very different values."], "caution": "Some of these results are doubtful; see the notes after them.", "substrate": {"formula": "GeSb2Te4", "space_group": "R-3m", "lattice_lengths_A": [4.26, 4.26, 41.25], "face": "(0001)", "cells_in_the_ending": 1, "outer_planes_before_relaxing": "Te, Sb at 1.7 Å", "on_the_relaxed_bare_face": "each element's outermost atom lies at a depth of 0.0 Å for Te, 1.7 Å for Sb and 5.4 Å for Ge", "hse06_gap_eV": 0.12, "r2scan_rvv10_gap_without_spin_orbit_coupling_eV": 0.31, "spin_orbit_coupling_included": true, "bare_ionisation_energy_eV": 4.6, "bare_electron_affinity_eV": 4.48}, "film": {"formula": "MgO", "space_group": "Fm-3m", "lattice_lengths_A": [4.185, 4.185, 4.185], "face": "(100)", "cells_in_the_ending": 1, "outer_planes_before_relaxing": "MgO, MgO at 2.1 Å", "on_the_relaxed_bare_face": "each element's outermost atom lies at a depth of 0.0 Å for O and 0.0 Å for Mg", "note": "The lattice lengths are the unstrained crystal's, and the bare levels the strained film's.", "hse06_gap_eV": 6.69, "r2scan_rvv10_gap_without_spin_orbit_coupling_eV": 5.78, "spin_orbit_coupling_included": false, "bare_ionisation_energy_eV": 6.29, "bare_electron_affinity_eV": -0.4}, "fit": "9 cells of MgO(100) on 5 of GeSb₂Te₄(0001), with [001] along [1-210], in 78.6 Å² and 232 atoms; the film is strained by +1.8% and −2.1% in the plane and +0.4% along its normal", "values": {"valence_offset_eV": -1.77, "conduction_offset_eV": 4.8, "work_of_separation_J_per_m2": 0.32, "shortest_distance_across_A": 3.38, "interface_dipole_eV": -0.08, "alignment": "straddling (type I), with the lower conduction edge in GeSb₂Te₄ and the higher valence edge in GeSb₂Te₄"}, "standard_errors": {}, "definitions": {"valence_offset_eV": "The film's valence edge less the substrate's.", "conduction_offset_eV": "The film's conduction edge less the substrate's.", "work_of_separation_J_per_m2": "The energy to part the interface into two relaxed slabs, with the film still strained.", "shortest_distance_across_A": "The shortest distance between an atom of the substrate and one of the film.", "interface_dipole_eV": "How far joining raises the film's levels against the substrate's, from where a common vacuum level puts them."}, "search": ["the learned potential PET-MAD, with D3's dispersion, relaxed 32 placings, and has a work of separation of 0.51 J/m² for this one", "GeSb₂Te₄ ends, before relaxing and in one cell of its face, in Te, Sb at 1.7 Å", "MgO ends, before relaxing and in one cell of its face, in MgO, MgO at 2.1 Å"], "other_endings": [], "bonding": "shortest distance across 3.38 Å (Mg–Te, the film's atom first); contacts within 1.17 times their covalent radii and 0.7 Å of both atoms' shortest: none", "structure": {"cell_A": [[4.26, 0.0, 0.0], [-2.13, 18.446, 0.0], [0.0, 0.0, 57.6]], "symbols": "Te Sb Te Ge Te Sb Te Te Sb Te Ge Te Sb Te Te Sb Te Ge Te Sb Te Te Sb Te Ge Te Sb Te Te Sb Te Ge Te Sb Te Te Sb Te Ge Te Sb Te Te Sb Te Ge Te Sb Te Te Sb Te Ge Te Sb Te Te Sb Te Ge Te Sb Te Te Sb Te Ge Te Sb Te Mg O Mg O Mg O Mg O Mg O Mg O Mg O Mg O Mg O Mg O Mg O Mg O Mg O Mg O Mg O Mg O Mg O Mg O Mg O Mg O Mg O Mg O Mg O Mg O Mg O Mg O Mg O Mg O Mg O Mg O Mg O Mg O Mg O Mg O Mg O Mg O Mg O Mg O Mg O Mg O Mg O Mg O Mg O Mg O Mg O Mg O Mg O Mg O Mg O Mg O Mg O Mg O Mg O Mg O Mg O Mg O Mg O Mg O Mg O Mg O Mg O Mg O Mg O Mg O Mg O Mg O Mg O Mg O Mg O Mg O Mg O Mg O Mg O Mg O Mg O Mg O Mg O Mg O Mg O Mg O Mg O", "substrate_atoms": 70, "positions_from_the_learned_potential_A": [[0.0, 2.46, 6.57], [2.14, 1.23, 8.27], [0.0, 0.0, 10.28], [-0.0, 2.46, 11.93], [2.13, 1.23, 13.62], [2.13, 3.69, 15.63], [-0.0, 2.46, 17.33], [2.13, 1.23, 20.29], [0.0, 0.0, 21.99], [0.0, 2.46, 24.0], [2.13, 1.23, 25.68], [2.17, 3.69, 27.38], [-0.05, 2.45, 29.35], [2.19, 1.21, 31.06], [2.13, 6.15, 6.57], [0.01, 4.92, 8.27], [2.13, 3.69, 10.28], [2.13, 6.15, 11.93], [-0.0, 4.92, 13.62], [-0.0, 7.38, 15.63], [2.13, 6.15, 17.33], [-0.0, 4.92, 20.29], [2.13, 3.69, 21.99], [2.13, 6.15, 24.0], [-0.0, 4.92, 25.68], [-0.03, 7.38, 27.37], [2.16, 6.16, 29.35], [-0.07, 4.92, 31.06], [0.0, 9.84, 6.57], [2.14, 8.61, 8.27], [0.0, 7.38, 10.28], [-0.0, 9.84, 11.93], [2.13, 8.61, 13.62], [2.13, 11.07, 15.63], [-0.0, 9.84, 17.33], [2.13, 8.61, 20.29], [0.0, 7.38, 21.99], [0.0, 9.84, 24.0], [2.13, 8.61, 25.68], [2.16, 11.07, 27.36], [-0.01, 9.85, 29.34], [2.19, 8.63, 31.05], [2.13, 13.53, 6.57], [0.01, 12.3, 8.27], [2.13, 11.07, 10.28], [2.13, 13.53, 11.93], [-0.0, 12.3, 13.62], [-0.0, 14.76, 15.63], [2.13, 13.53, 17.33], [-0.0, 12.3, 20.29], [2.13, 11.07, 21.99], [2.13, 13.53, 24.0], [-0.0, 12.3, 25.68], [-0.01, 14.76, 27.36], [2.11, 13.54, 29.33], [-0.03, 12.32, 31.03], [0.0, 17.22, 6.57], [2.14, 15.99, 8.27], [0.0, 14.76, 10.28], [-0.0, 17.22, 11.93], [2.13, 15.99, 13.62], [2.13, 18.45, 15.63], [-0.0, 17.22, 17.33], [2.13, 15.99, 20.29], [0.0, 14.76, 21.99], [0.0, 17.22, 24.0], [2.13, 15.99, 25.68], [4.24, 0.0, 27.37], [0.03, 17.21, 29.34], [2.1, 15.98, 31.05], [1.12, 2.72, 51.02], [3.25, 2.72, 51.03], [3.25, 2.72, 48.93], [1.12, 2.72, 48.91], [1.12, 2.72, 46.83], [3.25, 2.72, 46.81], [3.25, 2.72, 44.73], [3.25, 0.68, 44.73], [1.12, 2.72, 42.63], [3.25, 2.72, 42.63], [3.25, 2.72, 40.53], [3.25, 4.77, 40.53], [1.12, 2.72, 38.42], [3.25, 2.72, 38.45], [3.25, 2.72, 36.32], [1.12, 2.72, 36.36], [1.12, 2.72, 34.23], [3.25, 2.73, 34.25], [1.12, 6.82, 51.02], [3.25, 6.82, 51.03], [3.25, 6.82, 48.93], [1.12, 6.82, 48.91], [1.12, 6.82, 46.83], [3.25, 6.82, 46.81], [3.25, 6.82, 44.73], [3.25, 4.77, 44.73], [1.12, 6.82, 42.63], [3.25, 6.82, 42.63], [3.25, 6.82, 40.53], [-1.01, 8.87, 40.53], [1.12, 6.82, 38.42], [3.25, 6.82, 38.45], [3.25, 6.82, 36.32], [1.12, 6.82, 36.36], [1.12, 6.82, 34.24], [3.25, 6.82, 34.25], [3.25, 4.77, 51.02], [1.12, 4.77, 51.03], [1.12, 4.77, 48.93], [3.25, 4.77, 48.91], [3.25, 4.77, 46.83], [1.12, 4.77, 46.81], [1.12, 4.77, 44.73], [1.12, 2.72, 44.73], [3.25, 4.77, 42.63], [1.12, 4.77, 42.63], [1.12, 4.77, 40.53], [1.12, 6.82, 40.53], [3.25, 4.77, 38.42], [1.12, 4.77, 38.45], [1.12, 4.77, 36.32], [3.25, 4.77, 36.36], [3.25, 4.77, 34.2], [1.13, 4.77, 34.26], [1.12, 10.92, 51.02], [-1.01, 10.92, 51.03], [-1.01, 10.92, 48.93], [1.12, 10.92, 48.91], [1.12, 10.92, 46.83], [-1.01, 10.92, 46.81], [-1.01, 10.92, 44.73], [-1.01, 8.87, 44.73], [1.12, 10.92, 42.63], [-1.01, 10.92, 42.63], [-1.01, 10.92, 40.53], [-1.01, 12.97, 40.53], [1.12, 10.92, 38.42], [-1.01, 10.92, 38.45], [-1.01, 10.92, 36.32], [1.11, 10.92, 36.36], [1.11, 10.92, 34.23], [-1.02, 10.91, 34.25], [-1.01, 8.87, 51.02], [1.12, 8.87, 51.03], [1.12, 8.87, 48.93], [-1.01, 8.87, 48.91], [-1.01, 8.87, 46.83], [1.12, 8.87, 46.81], [1.12, 8.87, 44.73], [1.12, 6.82, 44.73], [-1.01, 8.87, 42.63], [1.12, 8.87, 42.63], [1.12, 8.87, 40.53], [1.12, 10.92, 40.53], [-1.01, 8.87, 38.42], [1.12, 8.87, 38.45], [1.11, 8.87, 36.32], [-1.02, 8.87, 36.36], [-1.02, 8.87, 34.21], [1.1, 8.87, 34.26], [1.12, 15.02, 51.02], [-1.01, 15.02, 51.03], [-1.01, 15.02, 48.93], [1.12, 15.02, 48.91], [1.12, 15.02, 46.83], [-1.01, 15.02, 46.81], [-1.01, 15.02, 44.73], [-1.01, 12.97, 44.73], [1.12, 15.02, 42.63], [-1.01, 15.02, 42.63], [-1.01, 15.02, 40.53], [-1.01, 17.07, 40.53], [1.12, 15.02, 38.42], [-1.01, 15.02, 38.45], [-1.01, 15.02, 36.32], [1.12, 15.02, 36.36], [1.12, 15.02, 34.21], [-1.0, 15.02, 34.25], [-1.01, 12.97, 51.02], [1.12, 12.97, 51.03], [1.12, 12.97, 48.93], [-1.01, 12.97, 48.91], [-1.01, 12.97, 46.83], [1.12, 12.97, 46.81], [1.12, 12.97, 44.73], [1.12, 10.92, 44.73], [-1.01, 12.97, 42.63], [1.12, 12.97, 42.63], [1.12, 12.97, 40.53], [1.12, 15.02, 40.53], [-1.01, 12.97, 38.42], [1.12, 12.97, 38.45], [1.12, 12.97, 36.32], [-1.01, 12.97, 36.36], [-1.01, 12.97, 34.2], [1.13, 12.97, 34.25], [3.25, 0.67, 51.02], [1.12, 0.67, 51.03], [1.12, 0.67, 48.93], [3.25, 0.67, 48.91], [3.25, 0.67, 46.83], [1.12, 0.67, 46.81], [1.12, 0.68, 44.73], [-1.01, 17.07, 44.73], [3.25, 0.68, 42.63], [1.12, 0.68, 42.63], [1.12, 0.68, 40.53], [1.12, 2.72, 40.53], [3.25, 0.67, 38.42], [1.12, 0.67, 38.45], [1.11, 0.67, 36.32], [3.24, 0.67, 36.36], [3.24, 0.68, 34.21], [1.1, 0.67, 34.26], [-1.01, 17.07, 51.02], [1.12, 17.07, 51.03], [1.12, 17.07, 48.93], [-1.01, 17.07, 48.91], [-1.01, 17.07, 46.83], [1.12, 17.07, 46.81], [1.12, 17.07, 44.73], [1.12, 15.02, 44.73], [-1.01, 17.07, 42.63], [1.12, 17.07, 42.63], [1.12, 17.07, 40.53], [3.25, 0.68, 40.53], [-1.01, 17.07, 38.42], [1.12, 17.07, 38.45], [1.12, 17.07, 36.32], [-1.02, 17.07, 36.36], [-1.02, 17.07, 34.22], [1.11, 17.08, 34.26]], "relaxed_positions_A": [[0.0, 2.46, 6.57], [2.14, 1.23, 8.27], [0.0, 0.0, 10.28], [0.0, 2.46, 11.93], [2.13, 1.23, 13.62], [2.13, 3.69, 15.63], [0.0, 2.46, 17.33], [2.13, 1.23, 20.29], [0.0, 0.0, 21.99], [0.0, 2.46, 24.0], [2.13, 1.23, 25.68], [2.15, 3.68, 27.36], [-0.04, 2.47, 29.36], [2.16, 1.22, 31.07], [2.13, 6.15, 6.57], [0.01, 4.92, 8.27], [2.13, 3.69, 10.28], [2.13, 6.15, 11.93], [0.0, 4.92, 13.62], [0.0, 7.38, 15.63], [2.13, 6.15, 17.33], [0.0, 4.92, 20.29], [2.13, 3.69, 21.99], [2.13, 6.15, 24.0], [0.0, 4.92, 25.68], [-0.02, 7.37, 27.36], [2.17, 6.16, 29.35], [-0.03, 4.91, 31.06], [0.0, 9.84, 6.57], [2.14, 8.61, 8.27], [0.0, 7.38, 10.28], [0.0, 9.84, 11.93], [2.13, 8.61, 13.62], [2.13, 11.07, 15.63], [0.0, 9.84, 17.33], [2.13, 8.61, 20.29], [0.0, 7.38, 21.99], [0.0, 9.84, 24.0], [2.13, 8.61, 25.68], [2.14, 11.05, 27.36], [-0.03, 9.85, 29.35], [2.15, 8.6, 31.06], [2.13, 13.53, 6.57], [0.01, 12.3, 8.27], [2.13, 11.07, 10.28], [2.13, 13.53, 11.93], [0.0, 12.3, 13.62], [0.0, 14.76, 15.63], [2.13, 13.53, 17.33], [0.0, 12.3, 20.29], [2.13, 11.07, 21.99], [2.13, 13.53, 24.0], [0.0, 12.3, 25.68], [0.0, 14.75, 27.36], [2.13, 13.54, 29.35], [-0.0, 12.29, 31.06], [0.0, 17.22, 6.57], [2.14, 15.99, 8.27], [0.0, 14.76, 10.28], [0.0, 17.22, 11.93], [2.13, 15.99, 13.62], [2.13, 18.45, 15.63], [0.0, 17.22, 17.33], [2.13, 15.99, 20.29], [0.0, 14.76, 21.99], [0.0, 17.22, 24.0], [2.13, 15.99, 25.68], [4.25, -0.01, 27.36], [0.03, 17.23, 29.35], [2.11, 15.97, 31.06], [1.12, 2.72, 51.08], [3.24, 2.72, 51.1], [3.25, 2.72, 48.99], [1.11, 2.72, 48.97], [1.11, 2.72, 46.89], [3.24, 2.72, 46.88], [3.25, 2.72, 44.79], [3.25, 0.67, 44.79], [1.12, 2.72, 42.69], [3.25, 2.72, 42.69], [3.25, 2.72, 40.59], [3.25, 4.77, 40.59], [1.12, 2.72, 38.49], [3.25, 2.72, 38.49], [3.25, 2.72, 36.38], [1.12, 2.72, 36.39], [1.12, 2.72, 34.3], [3.25, 2.72, 34.26], [1.12, 6.82, 51.08], [3.24, 6.82, 51.1], [3.25, 6.82, 48.99], [1.11, 6.82, 48.97], [1.11, 6.82, 46.89], [3.24, 6.82, 46.88], [3.25, 6.82, 44.79], [3.25, 4.77, 44.79], [1.12, 6.82, 42.69], [3.25, 6.82, 42.69], [3.25, 6.82, 40.59], [-1.01, 8.87, 40.59], [1.12, 6.82, 38.49], [3.25, 6.82, 38.49], [3.25, 6.82, 36.38], [1.12, 6.82, 36.39], [1.12, 6.82, 34.3], [3.25, 6.82, 34.26], [3.24, 4.77, 51.08], [1.11, 4.77, 51.1], [1.12, 4.77, 48.99], [3.24, 4.77, 48.97], [3.24, 4.77, 46.89], [1.11, 4.77, 46.88], [1.12, 4.77, 44.79], [1.12, 2.72, 44.79], [3.25, 4.77, 42.69], [1.12, 4.77, 42.69], [1.12, 4.77, 40.59], [1.12, 6.82, 40.59], [3.25, 4.77, 38.49], [1.12, 4.77, 38.49], [1.12, 4.77, 36.38], [3.25, 4.77, 36.39], [3.25, 4.77, 34.29], [1.12, 4.77, 34.27], [1.12, 10.92, 51.08], [-1.02, 10.92, 51.1], [-1.01, 10.92, 48.99], [1.11, 10.92, 48.97], [1.11, 10.92, 46.89], [-1.02, 10.92, 46.88], [-1.01, 10.92, 44.79], [-1.01, 8.87, 44.79], [1.12, 10.92, 42.69], [-1.01, 10.92, 42.69], [-1.01, 10.92, 40.59], [-1.01, 12.97, 40.59], [1.12, 10.92, 38.49], [-1.01, 10.92, 38.49], [-1.01, 10.92, 36.38], [1.11, 10.92, 36.39], [1.12, 10.92, 34.3], [-1.02, 10.92, 34.26], [-1.01, 8.87, 51.08], [1.11, 8.87, 51.1], [1.12, 8.87, 48.99], [-1.02, 8.87, 48.97], [-1.02, 8.87, 46.89], [1.11, 8.87, 46.88], [1.12, 8.87, 44.79], [1.12, 6.82, 44.79], [-1.01, 8.87, 42.69], [1.12, 8.87, 42.69], [1.12, 8.87, 40.59], [1.12, 10.92, 40.59], [-1.01, 8.87, 38.49], [1.12, 8.87, 38.49], [1.11, 8.87, 36.38], [-1.02, 8.87, 36.39], [-1.01, 8.87, 34.29], [1.11, 8.87, 34.27], [1.12, 15.02, 51.08], [-1.02, 15.02, 51.1], [-1.01, 15.02, 48.99], [1.11, 15.02, 48.97], [1.11, 15.02, 46.89], [-1.02, 15.02, 46.88], [-1.01, 15.02, 44.79], [-1.01, 12.97, 44.79], [1.12, 15.02, 42.69], [-1.01, 15.02, 42.69], [-1.01, 15.02, 40.59], [-1.01, 17.07, 40.59], [1.12, 15.02, 38.49], [-1.01, 15.02, 38.49], [-1.01, 15.02, 36.38], [1.12, 15.02, 36.39], [1.12, 15.02, 34.29], [-1.01, 15.02, 34.27], [-1.01, 12.97, 51.08], [1.11, 12.97, 51.1], [1.12, 12.97, 48.99], [-1.02, 12.97, 48.97], [-1.02, 12.97, 46.89], [1.11, 12.97, 46.88], [1.12, 12.97, 44.79], [1.12, 10.92, 44.79], [-1.01, 12.97, 42.69], [1.12, 12.97, 42.69], [1.12, 12.97, 40.59], [1.12, 15.02, 40.59], [-1.01, 12.97, 38.49], [1.12, 12.97, 38.49], [1.12, 12.97, 36.38], [-1.01, 12.97, 36.39], [-1.01, 12.97, 34.29], [1.12, 12.97, 34.27], [3.24, 0.67, 51.08], [1.11, 0.67, 51.1], [1.12, 0.67, 48.99], [3.24, 0.67, 48.97], [3.24, 0.67, 46.89], [1.11, 0.67, 46.88], [1.12, 0.67, 44.79], [-1.01, 17.07, 44.79], [3.25, 0.67, 42.69], [1.12, 0.67, 42.69], [1.12, 0.67, 40.59], [1.12, 2.72, 40.59], [3.24, 0.67, 38.49], [1.12, 0.67, 38.49], [1.11, 0.67, 36.38], [3.24, 0.67, 36.39], [3.24, 0.67, 34.29], [1.11, 0.67, 34.27], [-1.01, 17.07, 51.08], [1.11, 17.07, 51.1], [1.12, 17.07, 48.99], [-1.02, 17.07, 48.97], [-1.02, 17.07, 46.89], [1.11, 17.07, 46.88], [1.12, 17.07, 44.79], [1.12, 15.02, 44.79], [-1.01, 17.07, 42.69], [1.12, 17.07, 42.69], [1.12, 17.07, 40.59], [3.25, 0.67, 40.59], [-1.01, 17.07, 38.49], [1.12, 17.07, 38.49], [1.11, 17.07, 36.38], [-1.02, 17.07, 36.39], [-1.01, 17.07, 34.3], [1.11, 17.07, 34.27]], "largest_force_eV_per_A": 0.069}, "notes_on_the_results": {"warnings": ["Spin–orbit coupling may close or invert GeSb₂Te₄'s gap, so its edges may be out by a few tenths of an eV.", "The comparison with measurements had no search of the whole zone, and took every spin–orbit shift from r²SCAN, so it doesn't test how the edges of GeSb₂Te₄ are found here."]}, "run_times": ["structure search with the learned potential PET-MAD and D3 (232 atoms): 461 s on 16 vCPUs (AMD EPYC).", "r²SCAN+rVV10 potentials and edges of a bulk crystal in our DFT code, 2 runs (2 to 7 atoms): 6 to 18 s each on 16 vCPUs (Intel Xeon).", "HSE06 band edges of a bulk crystal in our DFT code, 2 runs (2 to 7 atoms): 4 to 31 s each on 16 vCPUs (AMD EPYC).", "r²SCAN+rVV10 relaxation of a slab in our DFT code, 3 runs (70 to 232 atoms): 114 to 4,098 s each on 16 vCPUs (AMD EPYC, Intel Xeon).", "r²SCAN+rVV10 single point of a slab in our DFT code, 3 runs (70 to 232 atoms): 71 to 779 s each on 16 vCPUs (AMD EPYC).", "HSE06 band edges of GeSb₂Te₄, at listed points and over the zone, in our DFT code (7 atoms): 35 s on 16 vCPUs (Intel Xeon).", "HSE06 band edges of GeSb₂Te₄ over the zone, without and with spin–orbit coupling, each started from r²SCAN, in our DFT code (7 atoms): 131 s on 16 vCPUs (Intel Xeon).", "HSE06 band edges of MgO, at listed points and over the zone, in our DFT code (2 atoms): 10 s on 16 vCPUs (Intel Xeon)."]}